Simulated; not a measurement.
{"formula": "RbLi2TaSe4", "space_group": "Ama2", "property": "orbital make-up of the electronic states", "method": {"name": "r²SCAN+rVV10, with Löwdin's projections of the states", "program": "our DFT code", "known_error": "In our tests on 61 crystals, our DFT code and VASP agreed within 0.05 eV on a centre and 1 point on a share nine times in ten, but another choice of orbitals often changes a share by 10 to 60% of itself, and typically moves a centre by 0.1 eV, or by 0.3 for an early metal's d and 0.7 for a metal's p."}, "notes": ["Our DFT code projects the states on free atoms' orbitals, made orthogonal by Löwdin's method, and our own script averages over energy, so counts and shares are approximate.", "A shell's centre is the mean energy of the middle 80% of its filled states, over all its element's atoms, and its marks are the means around their 10% and 90% points. Its count includes its share of the bonds, so a formally empty shell has one too.", "Energies are from the valence-band top, and states are counted down to −17 eV. A shell may have gaps between its marks, so its centre is a mean and needn't be a level. Weight in a distant band can pull a mark far out, and the centre too.", "The shares of the highest filled and the lowest empty state are means over any states that are degenerate with them. Those within 0.3 eV can differ, since a flatter band nearby can outweigh that state.", "The rest of the states lies in shells that aren't named, such as most elements' outer s, or in no orbital, as between the atoms. Most metals' empty p shells aren't projected on, so their neighbours' counts and shares take in part of that weight.", "These states are calculated without spin–orbit coupling, which would split Rb 4p, Se 4p and Ta 5d.", "The remaining notes are on the crystal's structure and ground state.", "The gap in r²SCAN+rVV10 is typically 20 to 30% too narrow, by our tests."], "structure": {"cell": {"a": 7.812, "b": 19.705, "c": 6.093}, "sites": [["Rb", "4b", 0.25, 0.1827, 0], ["Li", "4a", 0, 0, 0.3081], ["Li", "4b", 0.25, 0.392, 0.2482], ["Ta", "4b", 0.25, 0.3811, 0.7485], ["Se", "4b", 0.25, 0.2878, 0.502], ["Se", "4b", 0.25, 0.4849, 0.5388], ["Se", "8c", 0.0012, 0.3809, 0.9788]], "relaxed_in": "r²SCAN+rVV10", "starting_structure": "a guess, made by putting other elements into another crystal's structure, and relaxing or resizing it with learned potentials"}, "values": {"filled_shells": {"Rb 4p": {"electrons_per_atom": 6.0, "centre_eV": -10.59, "lower_mark_eV": -10.7, "upper_mark_eV": -10.5}, "Ta 5d": {"electrons_per_atom": 3.8, "centre_eV": null, "lower_mark_eV": null, "upper_mark_eV": -1.8}, "Se 4p": {"electrons_per_atom": 4.8, "centre_eV": -1.8, "lower_mark_eV": -3.0, "upper_mark_eV": -0.6}}, "shares_within_0.3_eV_of_the_valence_band_top_percent": {"Se 4p": 97, "Ta 5d": 1, "the rest": 2}, "shares_within_0.3_eV_of_the_conduction_band_bottom_percent": {"Ta 5d": 62, "Se 4p": 26, "the rest": 12}, "shares_of_the_highest_filled_state_percent": {"Se 4p": 98, "the rest": 1}, "shares_of_the_lowest_empty_state_percent": {"Ta 5d": 66, "Se 4p": 23, "the rest": 11}}, "ground_state": {"method": "r²SCAN+rVV10", "program": "our DFT code", "energy_above_hull_meV_per_atom": 21, "magnetic_order": "none"}, "notes_on_the_results": {"notes": ["Part of Ta 5d lies far down, among the s bands, which pull its lower mark down to −7.3 eV, and can pull its centre too, which comes out at −2.41 eV, so neither is given as a value.", "The highest energy at which Rb 4p holds most of the states is −10.47 eV, and the next band begins 6.95 eV above that."]}, "run_times": {"this_property": ["Our DFT code, r²SCAN+rVV10 single point with density of states (16 atoms, 100 k-points, 700-point k-mesh for the density of states): 3.2 min on 16 vCPUs (Intel Xeon)."]}}